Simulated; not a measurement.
{"formula": "Ti5Sb3S", "space_group": "P6_3/mcm", "property": "orbital make-up of the electronic states", "method": {"name": "r²SCAN, with Löwdin's projections of the states", "program": "our DFT code", "known_error": "In our tests on 61 crystals, our DFT code and VASP agreed within 0.05 eV on a centre and 1 point on a share nine times in ten, but another choice of orbitals often changes a share by 10 to 60% of itself, and typically moves a centre by 0.1 eV, or by 0.3 for an early metal's d and 0.7 for a metal's p."}, "notes": ["Our DFT code projects the states on free atoms' orbitals, made orthogonal by Löwdin's method, and our own script averages over energy, so counts and shares are approximate.", "A shell's centre is the mean energy of the middle 80% of its filled states, over all its element's atoms, and its marks are the means around their 10% and 90% points. Its count includes its share of the bonds, so a formally empty shell has one too.", "Energies are from the Fermi level, and states are counted down to −17 eV. A shell may have gaps between its marks, so its centre is a mean and needn't be a level. Weight in a distant band can pull a mark far out, and the centre too.", "Densities of states are of both spins, and are converged to about 5%, except beside narrow peaks and in dips. Those at the Fermi level are averaged over about 0.1 eV, so beside a steep edge they take in its tail.", "The rest of the states lies in shells that aren't named, such as most elements' outer s, or in no orbital, as between the atoms. Most metals' empty p shells aren't projected on, so their neighbours' counts and shares take in part of that weight.", "These states are calculated without spin–orbit coupling, which would split Sb 5p."], "structure": {"cell": {"a": 7.985, "c": 5.814}, "sites": [["Ti", "4d", "1/3", "2/3", 0], ["Ti", "6g", 0.2454, 0, 0.25], ["Sb", "6g", 0.5988, 0, 0.25], ["S", "2b", 0, 0, 0]], "relaxed_in": "r²SCAN", "starting_structure": "a guess, made by putting other elements into another crystal's structure, and relaxing or resizing it with learned potentials"}, "values": {"filled_shells": {"Ti 3d": {"electrons_per_atom": 3.1, "centre_eV": -2.01, "lower_mark_eV": -6.1, "upper_mark_eV": -0.2}, "Sb 5s": {"electrons_per_atom": 1.5, "centre_eV": -10.67, "lower_mark_eV": -11.8, "upper_mark_eV": -7.6}, "Sb 5p": {"electrons_per_atom": 3.7, "centre_eV": -4.07, "lower_mark_eV": -6.4, "upper_mark_eV": -2.3}, "S 3p": {"electrons_per_atom": 4.5, "centre_eV": -5.9, "lower_mark_eV": -7.6, "upper_mark_eV": -3.2}}, "states_at_the_fermi_level_per_eV_per_atom": 0.65, "mean_states_per_eV_per_atom_in_ranges_from_the_fermi_level": {"−1.5 to 0 eV": 0.67, "−0.3 to 0 eV": 0.82, "0 to 0.3 eV": 0.57, "0 to 1.5 eV": 1.1}, "shares_at_the_fermi_level_percent": {"Ti 3d": 87, "Sb 5p": 4, "S 3p": 2, "Sb 5s": 1, "the rest": 6}, "states_at_the_fermi_level_per_eV_per_atom_of_its_element": {"Ti 3d": 1.02, "Sb 5s": 0.01, "Sb 5p": 0.08, "S 3p": 0.091}}, "ground_state": {"method": "r²SCAN", "program": "our DFT code", "energy_above_hull_meV_per_atom": 49, "magnetic_order": "none"}, "notes_on_the_results": {"notes": ["Within 1.5 eV of the Fermi level the density of states, per eV and atom and averaged over about 0.1 eV, is highest (1.66) at the upper end of that range. Within 1.5 eV of the Fermi level it is lowest (0.22) at the lower end of that range."]}, "run_times": {"this_property": ["Our DFT code, r²SCAN single point with density of states (18 atoms, 150 k-points, 1,200-point k-mesh for the density of states): 54 s on 16 vCPUs (Intel Xeon)."]}}